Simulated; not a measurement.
{"reaction": "In(C2H5)(CH3)2 + Zn(C2H5)2 → In(C2H5)2(CH3) + Zn(C2H5)(CH3)", "what": "Exchange of ligands in the gas: CH3 on In changes places with C2H5 on the Zn of Zn(C2H5)2.", "about": "One reaction of two uncharged molecules in the gas. The first is a precursor for atomic layer or chemical vapour deposition, a fragment of one or the product of its earlier exchanges, and the other a co-reactant, etchant, by-product or radical that it may meet. Such reactions run where doses overlap, and are only analogues of those on a surface. The reaction was listed by rule, so the same pair may react faster in another way, and its molecules may never have been made. Each is taken as a monomer, though some, such as BH3 and many of Al's, dimerise. Formulas show which atoms are joined, and no multiple bonds.", "method": {"program": "PySCF 2.15.1, in Gaussian basis sets with density fitting. Elements beyond Kr have scalar-relativistic core potentials, and lighter ones no relativity.", "search": "The learned potential OrbMol-v2 searched each molecule's shapes, conformers and spins. It sought the path from random guesses with the bonds half made, and by drawing the free molecules together, and followed each saddle down on both sides. Isomers of one complex are taken to interconvert freely.", "structures": "The lowest few forms of each molecule and the lowest path's saddles were relaxed in ωB97X-D3(BJ), in def2-TZVP with def2-SVP on C and H. So were that path's intermediates, and the reactants' complex and the deepest one where the potential binds them by over 34 kJ/mol, in one whole spin. That functional also gave the harmonic vibrations (by finite differences), the dipoles, the Mayer bond orders and the Hirshfeld charges, whose free atoms are spherical, spin-restricted Hartree–Fock ones.", "energies": "Single points on those structures in def2-TZVPD, with no counterpoise correction. ωB97M-V is the main method, and each molecule has the spin that is lowest in it. Open shells are unrestricted, and so is a singlet saddle, pair's complex or molecule with a partly filled d shell, where ωB97X-D3(BJ) finds that lower. Those states were tested for stability only in that functional, from which the others start. The d⁰ molecules of Cr, Ru and Os were tested too, unless a doubt says otherwise, but are taken as open shells only where all four functionals prefer that by 8 kJ/mol or more, since exact exchange favours it. Other singlet molecules are restricted and untested. r²SCAN has no exact exchange, and usually puts barriers too low. Spin–orbit coupling is left out, but for the levels of free O, OH and halogen atoms, which are from separate first-order PBE0 runs in our DFT code.", "CCSD(T)": "On restricted Hartree–Fock orbitals with a frozen core, in def2-TZVPP, plus MP2's change on going to def2-QZVPP. It isn't extrapolated to a complete basis. Transition metals' outer s and p shells, and the d shells of Ga to Br and In to I, are correlated in these valence bases with no counterpoise correction, which overbinds their saddles and complexes (by up to 26 kJ/mol, or 39%, in a few tests in MP2).", "thermal_terms": "Ideal gases at 1 bar, of rigid rotors with unscaled harmonic vibrations, each in one conformer. The entropy of modes under about 100 cm⁻¹ is damped by Grimme's formula. All the methods share these terms."}, "known_errors": ["Against measurements on small molecules, ωB97M-V missed three of our five marks. Its reaction enthalpies are off by 7 kJ/mol on average (8%) in 27 cases with no transition metal, which passed, and by 20 (24%) in 14 with one, which missed. Its 16 rates of abstraction are off threefold on average, which passed. Its 12 other rates are off twentyfold, and their changes between like cases by 106%, which missed. The worst are its only two of transition metals: Ti(NMe2)4 with NH3 is ten million times too slow, for no known reason, and Fe(CO)4 with H2, which changes spin, 20,000 times too fast. Its 20 activation energies are off by 7 kJ/mol (42%), which missed. In that order CCSD(T), which lacks that Ti case, is off by 6%, 16%, elevenfold, eightfold and 21%. Four more cases have no calculated rate. Nearly all the rates are of silanes and germanes, and none is of Mo, W, Ru, Rh or Ir, nor of an exchange between centres, a silylation, an addition to an oxo or a transfer of O.", "In 47 random cases with a rate, most of them small, a separate search from other random starts gave one over ten times higher in 1 (2%), by 300,000 times, and over ten times lower in 2.", "DFT refines only the potential's lowest saddle for a stage, unless that fails. "], "molecules": {"In(C2H5)(CH3)2": {"spin": "singlet", "reacting_bonds": ["In–C 2.15 Å, order 1.03"], "charges_e": ["In +0.59"], "dipole_D": 0.13, "symmetry_number": 1}, "Zn(C2H5)2": {"spin": "singlet", "reacting_bonds": ["Zn–C 1.96 Å, order 0.97"], "charges_e": ["Zn +0.48"], "dipole_D": 0.13, "symmetry_number": 2}, "In(C2H5)2(CH3)": {"spin": "singlet", "reacting_bonds": ["In–C 2.16 Å, order 0.98"], "charges_e": ["In +0.58"], "dipole_D": 0.24, "symmetry_number": 2}, "Zn(C2H5)(CH3)": {"spin": "singlet", "reacting_bonds": ["Zn–C 1.94 Å, order 1.01"], "charges_e": ["Zn +0.48"], "dipole_D": 0.09, "symmetry_number": 1}}, "reaction_enthalpy_at_298_K_kJ_mol": {"ωB97M-V": -5.0, "PW6B95-D3(BJ)": -4.3, "PBE0-D3(BJ)": -4.5, "r²SCAN-D4": -4.5, "CCSD(T)": -4.4, "range": "0.7 kJ/mol, of values near zero", "signs": "agree"}, "of_which_zero_point_kJ_mol": -0.3, "reaction_entropy_at_298_K_J_mol_K": -8.1, "ωB97M-V_reaction_free_energy_at_1_bar_kJ_mol": {"100 °C": -2.0, "200 °C": -1.2, "300 °C": -0.4, "400 °C": 0.3}, "paths": [{"whole_spin": "singlet", "tries": 208, "path": "The lowest found, which DFT didn't confirm whole, so it has no rate. A lower one may exist.", "stages": [{"no_saddle_in_DFT": "The potential has one between the reactants' complex and the products' complex. DFT converged no saddle from it.", "electronic_energy_of_the_potentials_saddle_over_the_free_reactants_kJ_mol": {"ωB97M-V": -27.7, "PW6B95-D3(BJ)": -28.0, "PBE0-D3(BJ)": -26.1, "r²SCAN-D4": -32.5, "range": "6.4 kJ/mol, 22% of their mean size", "signs": "agree"}}], "lowest_complexes_found": [{"what": "the products' complex", "enthalpy_over_the_free_reactants_at_298_K_kJ_mol": {"ωB97M-V": -35.3, "PW6B95-D3(BJ)": -35.1, "PBE0-D3(BJ)": -31.8, "r²SCAN-D4": -37.9, "range": "6.1 kJ/mol, 17% of their mean size", "signs": "agree"}, "entropy_at_298_K_J_mol_K": -192.1, "parting": ["In–C 2.76 Å, order 0.11", "Zn–C 2.93 Å, order 0.06"], "forming": ["In–C 2.19 Å, order 0.93", "Zn–C 1.99 Å, order 0.99"], "charge_on_the_first_reactants_atoms_e": -0.07}, {"what": "the reactants' complex", "enthalpy_over_the_free_reactants_at_298_K_kJ_mol": {"ωB97M-V": -29.8, "PW6B95-D3(BJ)": -30.1, "PBE0-D3(BJ)": -26.6, "r²SCAN-D4": -32.9, "range": "6.3 kJ/mol, 21% of their mean size", "signs": "agree"}, "entropy_at_298_K_J_mol_K": -194.9, "parting": ["In–C 2.17 Å, order 1.00", "Zn–C 1.99 Å, order 0.92"], "forming": ["In–C 2.80 Å, order 0.08", "Zn–C 3.02 Å, order 0.06"], "charge_on_the_first_reactants_atoms_e": -0.08}]}], "run_times": ["search over shapes, conformers and spins, with the learned potential OrbMol-v2, 4 runs (12 to 19 atoms): 16 to 41 s each on 4 vCPUs (AMD EPYC, Intel Xeon).", "ωB97X-D3(BJ) relaxations and vibrations, and single points in four functionals, in PySCF, 3 runs (15 to 19 atoms): 303 to 653 s each on 8 vCPUs (AMD EPYC, Intel Xeon).", "ωB97X-D3(BJ) relaxations and vibrations, and single points in four functionals, in PySCF (12 atoms): 303 s on 4 vCPUs (Intel Xeon).", "search for a reaction's path, with the learned potential OrbMol-v2, 2 runs (31 atoms): 1,713 to 1,784 s each on 16 vCPUs (AMD EPYC).", "ωB97X-D3(BJ) saddle search and vibrations, and single points in four functionals, in PySCF (31 atoms): 36,095 s on 16 vCPUs (AMD EPYC).", "ωB97X-D3(BJ) relaxation of a complex, its vibrations, and single points in four functionals, in PySCF, 2 runs (31 atoms): 4,155 to 4,611 s each on 16 vCPUs (AMD EPYC).", "CCSD(T) in a triple-zeta basis, and MP2 in that and a quadruple-zeta one, in PySCF, 3 runs (15 to 19 atoms): 995 to 1,568 s each on 16 vCPUs (AMD EPYC).", "CCSD(T) in a triple-zeta basis, and MP2 in that and a quadruple-zeta one, in PySCF (12 atoms): 575 s on 8 vCPUs (AMD EPYC)."]}